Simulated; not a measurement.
{"formula": "Fr2PtSb", "space_group": "Amm2", "property": "relaxed structure and formation energy", "method": {"name": "r²SCAN+rVV10", "program": "our DFT code", "known_error": "On compounds with a large volume per atom in our tests, it missed measured formation enthalpies by 0.06 eV per atom and volumes by 1.7% on average."}, "notes": ["The values with spin–orbit coupling rest on a further run, with no atom moved and the spins started along c. All the others leave it out. In our tests on six compounds, our DFT code and VASP differed by 0.01 eV per atom on average in the coupling's effect on the formation energy.", "The hull is built from a list of measured and predicted phases of these elements, in the same method. Most of those were relaxed by a learned potential and then loosely by DFT, which in a few left the potential's cell as it was.", "The states at the Fermi level are averaged over about 0.1 eV.", "A label such as Fr1 counts that element's sites, in the structure's order.", "Our list of phases has no other structure of this formula, so none was compared.", "Nearly all the compounds of Fr from which the hull is built are copies of like elements' compounds, so a missing competing phase is likelier than usual.", "Francium has no stable isotope, so this crystal is radioactive.", "r²SCAN+rVV10 can give a metal moments that are too large, or that the real one lacks, and can choose the wrong order."], "structure": {"cell": {"a": 7.132, "b": 11.935, "c": 7.774}, "sites": [["Fr", "4d", 0, 0.1632, 0], ["Fr", "4e", 0.5, 0.1724, 0.3918], ["Pt", "4c", 0.2989, 0, 0.7016], ["Sb", "2a", 0, 0, 0.5193], ["Sb", "2b", 0.5, 0, 0.9759]], "relaxed_in": "r²SCAN+rVV10", "before_relaxation": {"source": "a guess, made by putting other elements into another crystal's structure, with its cell estimated from like compounds, by learned potentials and a fit to DFT's volumes", "space_group": "Amm2", "cell": {"a": 7.394, "b": 12.051, "c": 8.027}, "sites": [["Fr", "4d", 0, 0.1616, 0], ["Fr", "4e", 0.5, 0.1699, 0.4023], ["Pt", "4c", 0.2993, 0, 0.7117], ["Sb", "2a", 0, 0, 0.5434], ["Sb", "2b", 0.5, 0, 0.9785]]}}, "values": {"formation_energy_eV_per_atom": -0.435, "energy_above_hull_meV_per_atom": 24, "band_gap_eV": 0.0, "states_at_fermi_level_per_eV_per_atom": 0.27, "unenhanced_sommerfeld_coefficient_mJ_per_K2_per_mol_of_atoms": 0.64, "density_g_per_cm3": 7.66, "volume_Å3_per_atom": 41.36, "magnetic_order": "antiferromagnetic", "kind_of_order_is_decided_in_this_method": true, "net_moment_μB_per_formula_unit": 0.0, "formation_energy_with_spin_orbit_eV_per_atom": -0.423, "band_gap_with_spin_orbit_eV": 0.0, "states_at_fermi_level_with_spin_orbit_per_eV_per_atom": 0.37, "dimensions_of_bonding": 3, "is_polar": true, "nearest_neighbours_Å": {"Pt–Sb": 2.56, "Fr–Pt": 3.48}, "neighbours": {"Fr1": "2 Pt at 3.70 Å, 7 Fr at 3.90 to 4.69 Å and 5 Sb at 4.02 to 4.48 Å", "Fr2": "2 Pt at 3.48 Å (49° apart), 4 Sb (1 at 3.83, 1 at 3.96 and 2 at 4.23 Å) and 7 Fr at 4.12 to 4.69 Å [2 more Pt at 4.42 Å]", "Pt": "2 Sb at 2.56 and 2.57 Å (158° apart), 1 Pt at 2.87 Å and 4 Fr (2 at 3.48 and 2 at 3.70 Å)", "Sb1": "2 Pt at 2.56 Å (113° apart) and 10 Fr at 4.02 to 4.48 Å", "Sb2": "2 Pt at 2.57 Å (68° apart) and 8 Fr (2 at 3.83, 2 at 3.96 and 4 at 4.07 Å)"}, "lowest_mixture_of_other_formulas": [{"formula": "FrPtSb", "space_group": "P2_1/c", "share_of_atoms": 0.469, "formation_energy_eV_per_atom": -0.526, "structure_is_by_analogy": true}, {"formula": "Fr3Sb", "space_group": "Fm-3m", "share_of_atoms": 0.375, "formation_energy_eV_per_atom": -0.488, "structure_is_by_analogy": true}, {"formula": "Fr2Pt3", "space_group": "R-3m", "share_of_atoms": 0.156, "formation_energy_eV_per_atom": -0.19, "structure_is_by_analogy": true}], "energy_above_that_mixture_meV_per_atom": 24}, "notes_on_the_results": {"notes": ["DFT reaches this structure both by itself and after a learned potential has taken the relaxation's first steps. No distortion of lower symmetry was looked for, except any that an order of spins or orbitals brings, so the crystal may be unstable against one.", "The formation energy is relative to bcc Fr (a calculated form, as the solid has never been made), fcc Pt and rhombohedral Sb.", "The relaxed crystal is itself among the listed phases, one built by analogy with a form of Cs₂PtSb.", "It has no gap, as the valence and conduction bands overlap, by at least 0.59 eV.", "With spin–orbit coupling it has no gap, as the valence and conduction bands overlap by at least 0.47 eV. Without it there is none, as they overlap by at least 0.59 eV. The two overlaps come from different k-points, so a change in them needn't all be the coupling's."]}, "run_times": {"relaxation_and_ground_state": ["The learned potential PET-MAD, first guess at the structure, which DFT may not use (8 atoms): 14 s on 4 vCPUs (AMD EPYC).", "Our DFT code, r²SCAN+rVV10 single point, 3 runs (8 atoms): from 24 s (5×5×5 k-mesh, light settings) to 62 s (36 k-points, spin-polarised) on 4 vCPUs (AMD EPYC), summing to 2.4 min.", "Our DFT code, r²SCAN+rVV10 single point, 16 runs (spin-polarised, light settings): from 18 s (8 atoms, 5×5×5 k-mesh) to 2.2 min (16 atoms, 90 k-points) on 16 vCPUs, summing to 15 min.", "Our DFT code, r²SCAN+rVV10 relaxation, 4 runs (spin-polarised): from 72 s (8 atoms, 48 k-points, 5 steps) to 4.5 min (16 atoms, 150 k-points, 2 steps) on 16 vCPUs, summing to 13 min.", "Our DFT code, r²SCAN+rVV10 single point with band energies, 2 runs (16 atoms, 150 k-points, spin-polarised): 5.2 min (bands at 44 k-points) and 7.4 min (bands at 102 k-points) on 16 vCPUs (Intel Xeon).", "Our DFT code, r²SCAN+rVV10 single point with density of states (16 atoms, 32 k-points, 256-point k-mesh for the density of states, spin-polarised): 2.0 min on 16 vCPUs (Intel Xeon).", "Our DFT code, r²SCAN+rVV10+SOC single point with density of states (16 atoms, 32 k-points, 256-point k-mesh for the density of states): 36 min on 16 vCPUs (Intel Xeon).", "Our DFT code, r²SCAN+rVV10+SOC single point with band energies (16 atoms, 32 k-points, bands at 14 k-points): 23 min on 16 vCPUs (Intel Xeon).", "Together these used 27 vCPU-hours."]}}